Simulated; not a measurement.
{"formula": "Fe2VTe4", "space_group": "C2/m", "property": "plasma frequency and Fermi velocity", "method": {"name": "r²SCAN", "program": "The DFT code and BoltzTraP2 26.3.1", "known_error": "In our tests on 28 metals, its plasma frequencies missed the measured ones by 13% in the median and were mostly too high, most of all in the magnets Fe and FeSn, at 1.7 and 2.6 times the measured."}, "notes": ["BoltzTraP2 interpolated the bands from 846 irreducible k-points. The sums over the Fermi surface are at 300 K, without spin–orbit coupling, averaged over magnetic domains. The plasma frequency is Drude's, unscreened. All electrons are taken to have one mean free path λ, which isn't calculated. Correlations that make electrons heavier are left out.", "These are the figures of the magnetic order that is given, and can change much with that order.", "The remaining notes are on the crystal's structure and ground state.", "r²SCAN can give a metal moments that are too large, or that the real one lacks, and can choose the wrong order."], "caution": "The crystal's structure or ground state is in some doubt; see the notes after the results.", "structure": {"cell": {"a": 16.49, "b": 3.707, "c": 7.823, "beta": 130.48}, "sites": [["Fe", "4i", 0.2278, 0, 0.3306], ["V", "2a", 0, 0, 0], ["Te", "4i", 0.1194, 0, 0.47], ["Te", "4i", 0.3755, 0, 0.0069]], "relaxed_in": "r²SCAN", "starting_structure": "a guess, made by putting other elements into a known structure and scaling its cell"}, "values": {"plasma_frequency_eV": 1.45, "rms_fermi_velocity_1e5_m_per_s": 2.05, "resistivity_times_mean_free_path_1e-16_ohm_m2": 54.4, "lowest_plasma_frequency_eV": 0.43, "highest_plasma_frequency_eV": 1.95, "resistivity_times_mean_free_path_along_best_axis_1e-16_ohm_m2": 35.7, "resistivity_times_mean_free_path_along_worst_axis_1e-16_ohm_m2": 334}, "ground_state": {"method": "r²SCAN", "program": "dft", "energy_above_hull_meV_per_atom": 70, "magnetic_order": "antiferromagnetic"}, "notes_on_the_results": {"notes": ["The plasma frequency is 1.95 eV at 22° from the normal to the bc plane, 1.51 along b and 0.43 at 12° from [10−1], with a root mean square of 1.45. On their own k-mesh, these sums have 0.49 states per eV and atom at the Fermi level.", "The resistivity times λ is 35.7 × 10⁻¹⁶ Ω m² at 23° from the normal to the bc plane, 41.5 along b and 334 at 12° from [10−1], with a harmonic mean of 54.4.", "The remaining notes are on the crystal's structure and ground state.", "The crystal's relaxation moved far from the starting structure.", "In its magnetic order, a distortion strains the crystal by up to 0.2% and shifts atoms by up to 0.09 Å, which is averaged out in the structure that is given."]}, "run_times": {"this_property": ["r²SCAN single point with band energies, 6 runs (14 atoms, 280 k-points, spin-polarised): from 73 s (bands at 123 k-points) to 99 s (bands at 423 k-points) on 16 vCPUs (AMD EPYC), summing to 8.6 min.", "BoltzTraP2, band interpolation and Boltzmann transport, 3 runs (14 atoms, 12 bands): from 4 s (123 irreducible k-points) to 7 s (846 irreducible k-points) on 4 vCPUs (AMD EPYC), summing to 16 s.", "Together these used 2.3 vCPU-hours."]}}